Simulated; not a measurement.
{"material": "amorphous Si₉₂Sc₈ oxynitride with 9% N", "family": "silicate, aluminate and oxynitride glasses", "design": {"Al": 0, "Mg": 0, "Sr": 0, "La": 0, "Y": 0, "Sc": 8, "Ta": 0, "Ti": 0, "nitrogen": 9}, "nominal_atomic_percent": {"Si": 31.99, "Sc": 2.78, "O": 59.35, "N": 5.87}, "method": "One small cell of this glass, which a learned potential quenched from the melt. r²SCAN in the DFT code relaxed the atoms without spin, in a cell whose volume the potential had set, and HSE06 was run on the result. A gap lies between a cell's highest filled and lowest empty levels at Γ, so tail and defect states count. The formation energy is from the elements' crystals and O₂ and N₂ molecules, with no correction. The quench is many orders of magnitude faster than any real melt's, and the glass has no hydrogen or pores, so a deposited film may be denser or lighter. This composition may crystallise, unmix or lose nitrogen when it is really melted.", "check_against_measurements": "None of these values has been checked against measurements.", "atoms_in_the_cell": {"N": 5, "O": 47, "Sc": 3, "Si": 25}, "shows_crystalline_order": false, "formation_energy_ev_per_atom": -2.773, "r2scan_gap_ev": 3.387, "hse06_gap_ev": 4.625, "relaxation": {"converged": true, "steps": 8, "energy_change_ev": -0.11, "largest_force_left_ev_per_angstrom": 0.034}, "structure_from_the_learned_potential": {"cubic_cell_side_angstrom": 10.468, "positions_angstrom": {"N": [[7.249, 9.109, 7.261], [10.18, 3.546, 3.854], [9.3, 1.311, 2.485], [1.689, 9.912, 8.529], [1.989, 4.976, 2.908]], "O": [[0.848, 10.17, 3.113], [1.955, 7.148, 8.736], [0.613, 5.422, 5.434], [8.581, 4.776, 5.571], [4.269, 7.374, 4.826], [3.415, 1.066, 10.157], [10.462, 3.154, 6.71], [9.601, 3.789, 1.207], [2.977, 9.607, 4.496], [6.28, 6.076, 6.025], [6.585, 0.878, 2.795], [5.768, 5.626, 3.463], [5.349, 9.793, 5.549], [7.746, 7.674, 0.301], [7.453, 3.283, 2.7], [4.108, 8.755, 9.211], [3.21, 8.434, 6.803], [1.357, 2.089, 8.861], [4.962, 2.874, 3.592], [6.001, 5.703, 0.887], [5.404, 2.339, 0.997], [6.155, 6.844, 8.975], [6.713, 1.296, 6.734], [7.882, 0.009, 4.785], [9.397, 3.045, 9.12], [1.363, 6.93, 0.96], [8.351, 9.37, 2.356], [1.079, 7.798, 4.241], [8.048, 5.093, 9.962], [8.777, 7.825, 5.402], [5.309, 2.34, 8.79], [0.754, 9.952, 5.837], [9.906, 8.577, 7.666], [1.411, 2.211, 2.288], [0.901, 0.482, 0.521], [2.445, 2.953, 4.58], [8.312, 6.439, 7.532], [4.621, 2.724, 6.255], [5.964, 0.121, 10.056], [9.923, 0.787, 7.72], [8.66, 6.777, 2.612], [6.829, 3.917, 7.32], [0.161, 5.301, 9.627], [3.803, 6.7, 2.09], [6.189, 7.899, 2.344], [3.988, 4.914, 5.152], [2.674, 5.168, 0.082]], "Sc": [[9.704, 6.701, 4.247], [2.273, 6.172, 4.585], [6.077, 8.858, 9.062]], "Si": [[1.357, 9.415, 4.431], [8.517, 8.012, 6.985], [1.415, 3.435, 3.345], [7.506, 5.274, 6.727], [1.483, 6.179, 9.943], [10.083, 4.105, 5.473], [5.191, 6.019, 4.892], [8.051, 0.275, 3.165], [6.86, 10.268, 6.083], [4.03, 8.899, 5.483], [2.488, 5.859, 1.576], [4.023, 3.246, 4.858], [5.885, 2.568, 7.303], [9.431, 4.311, 10.141], [9.077, 3.026, 2.567], [7.791, 7.935, 1.934], [0.478, 0.879, 2.056], [5.41, 6.495, 2.138], [7.0, 6.278, 10.185], [5.033, 1.422, 10.129], [0.333, 9.906, 7.427], [6.074, 2.379, 2.479], [10.398, 2.293, 8.098], [2.767, 8.557, 8.396], [1.889, 0.757, 9.684]]}}, "structure_relaxed_by_dft": {"cubic_cell_side_angstrom": 10.468, "positions_angstrom": {"N": [[7.287, 9.085, 7.262], [10.179, 3.551, 3.852], [9.313, 1.305, 2.495], [1.693, 9.907, 8.539], [1.95, 5.001, 2.936]], "O": [[0.872, 10.171, 3.125], [1.971, 7.15, 8.774], [0.611, 5.407, 5.446], [8.577, 4.781, 5.552], [4.266, 7.366, 4.861], [3.42, 1.067, 10.136], [10.443, 3.145, 6.707], [9.628, 3.774, 1.194], [2.997, 9.606, 4.503], [6.295, 6.059, 6.015], [6.587, 0.883, 2.774], [5.784, 5.683, 3.462], [5.345, 9.784, 5.601], [7.67, 7.701, 0.281], [7.462, 3.286, 2.66], [4.13, 8.758, 9.217], [3.191, 8.431, 6.821], [1.334, 2.09, 8.873], [4.982, 2.888, 3.575], [5.962, 5.732, 0.886], [5.388, 2.359, 0.988], [6.149, 6.81, 8.946], [6.716, 1.274, 6.767], [7.868, 10.464, 4.783], [9.379, 3.047, 9.105], [1.331, 6.937, 0.971], [8.342, 9.374, 2.356], [1.103, 7.783, 4.24], [8.041, 5.092, 9.997], [8.813, 7.802, 5.382], [5.289, 2.374, 8.782], [0.759, 9.93, 5.837], [9.932, 8.553, 7.661], [1.409, 2.222, 2.295], [0.912, 0.483, 0.531], [2.464, 2.962, 4.57], [8.347, 6.417, 7.519], [4.653, 2.727, 6.23], [5.984, 0.155, 10.023], [9.92, 0.773, 7.706], [8.62, 6.785, 2.586], [6.865, 3.9, 7.318], [0.158, 5.304, 9.626], [3.773, 6.707, 2.098], [6.152, 7.944, 2.324], [3.999, 4.919, 5.12], [2.645, 5.164, 0.115]], "Sc": [[9.708, 6.702, 4.186], [2.255, 6.148, 4.639], [6.101, 8.851, 9.1]], "Si": [[1.384, 9.399, 4.439], [8.545, 7.992, 6.973], [1.413, 3.44, 3.353], [7.515, 5.267, 6.731], [1.473, 6.181, 9.963], [10.068, 4.103, 5.473], [5.2, 6.029, 4.897], [8.042, 0.273, 3.163], [6.875, 10.247, 6.104], [4.027, 8.894, 5.514], [2.457, 5.879, 1.589], [4.045, 3.251, 4.841], [5.897, 2.559, 7.308], [9.433, 4.311, 10.13], [9.079, 3.021, 2.547], [7.751, 7.952, 1.916], [0.496, 0.873, 2.063], [5.381, 6.533, 2.137], [6.962, 6.27, 10.177], [5.036, 1.432, 10.115], [0.341, 9.895, 7.432], [6.082, 2.382, 2.451], [10.385, 2.277, 8.098], [2.786, 8.556, 8.426], [1.894, 0.762, 9.682]]}}, "run_times": ["a learned potential's quench at 7 K/ps in LAMMPS, 4 melts to a run, 4 runs (397 to 402 atoms): 3,332 to 3,754 s each on 4 vCPUs (AMD EPYC, Intel Xeon).", "a learned potential's quench of 6 small cells in LAMMPS (78 atoms): 188 s on 4 vCPUs (AMD EPYC).", "r²SCAN relaxation, 6 runs (78 to 83 atoms): 40 to 66 s each on 16 vCPUs (Intel Xeon).", "r²SCAN single point, 6 runs (78 to 83 atoms): 6 to 20 s each on 16 vCPUs (Intel Xeon).", "HSE06 single point, 6 runs (78 to 83 atoms): 14 to 37 s each on 16 vCPUs (Intel Xeon)."]}